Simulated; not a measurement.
{"kind": "a ferroelectric domain wall in a random alloy", "material": "Hf₀.₉₁₇Si₀.₀₈₃O₂", "phase": "the polar orthorhombic phase (Pca2₁), with its long axis a, its polar and spacer layers of oxygen stacked along b, and its polar axis c. Its non-polar parent is taken as the cubic fluorite", "condition": "on its own relaxed lattice", "wall": "180° wall on (010), with the tetragonal pattern kept and the polar layers in register", "domains": "B is A under the operation (−a,b,−c) about a cation's site of the cubic fluorite. The tetragonal pattern is the oxygen columns' alternating shift along a.", "route": "As the wall moves, each oxygen stays within its own tetrahedron of cations.", "method": "Plane-wave PAW DFT at 0 K, with no applied field and no zero-point energy, in the DFT code, whose builds are named with the runs below. The main method is r²SCAN+rVV10, on whose forces the structures were relaxed. The periodic cell has 216 sites and two walls, and is 45 Å long. The learned potential PET-MAD proposed some starts and steps.", "no_result": "On relaxing in r²SCAN+rVV10, even a single domain didn't stay polar throughout. In its two polarities, 1 and 2 of its 18 rows went nearly halfway to reversing, or further.", "run_times": ["r²SCAN+rVV10 relaxation of the unit cell, with starts or steps proposed by the learned potential PET-MAD, and its Berry phases (12 atoms): 73 s on 8 vCPUs (AMD EPYC).", "r²SCAN+rVV10 relaxations and elastic bands of a clean wall in the DFT code, with starts or steps proposed by the learned potential PET-MAD (108 atoms): 2,751 s on 8 vCPUs (AMD EPYC).", "r²SCAN+rVV10 single points, with a search for lower electronic states (108 atoms): 905 s on 8 vCPUs (AMD EPYC).", "r²SCAN+rVV10 relaxations of the alloy's two single domains, in the DFT code, with starts or steps proposed by the learned potential PET-MAD (216 atoms): 1,571 s on 16 vCPUs (AMD EPYC)."]}